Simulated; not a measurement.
{"material": "A monolayer of Ga₂Se₃, of α-In₂Se₃'s type, in a vertical field", "series": ["A monolayer of Ga₂Se₃, of α-In₂Se₃'s type: the vertical field changes"], "method": "Plane-wave PAW DFT in VASP, for free-standing layers, in r²SCAN+rVV10, PBEsol and LDA at 600 eV and 9×9 k-points. Each method's structures were relaxed with no field or carriers, and their atoms are held, so only the electrons respond. A uniform field is applied across the layers, with a dipole correction. The stated field is the one in the vacuum, which is D/ε₀, and is positive upward. HSE06 gives single points on the r²SCAN+rVV10 structures, at 350 eV and 9×9 k-points. Levels are generalised Kohn–Sham ones, on the mesh and the lines of symmetry, or for HSE06 on its mesh and at the main method's edges and valleys. There is no spin or spin–orbit coupling. Each layer's type of structure is assumed, and it may never have been made in that form. The FFT grids are set by hand, so that compared runs share them, and VASP warns wherever one is under its accurate size.", "definitions": "The cell is hexagonal, with 5 atoms. In the polar form the planes are stacked as AbBcA from the bottom, so that the lower metal is fourfold and the upper one sixfold, and reversal swaps those. The polar shift is the middle anion's height over the metals' mean. A metal counts as sixfold if its second distance to that anion is under 1.38 times its first, unless both metals' are over 1.3 times and they have slid over 0.3 of the lattice constant from the stacking AbCaB. The top of the reversal is the highest point of the path by which every cell reverses at once, with the lattice held and with no field or carriers. Its mirror image is then as high, and a path through a symmetric midway form crosses both. The opposite polarity is the polar form's mirror image, and so has these gaps and energies, and the opposite steps, at the opposite fields. The potential's step is the electrostatic potential in the vacuum above less that below, and so is positive where the dipole points up. Here the applied field's own drop is taken out, so the step has the layers' own dipole and the induced one. The screened thickness is the step's slope against the field, which for a uniform slab is its thickness times 1 − 1/ε. A gap is null where it wasn't calculated, or where the vacuum's own levels come near the conduction edge. Each list runs over the stated points.", "known_errors": ["The response to a field wasn't checked against measurements.", "With the atoms held, the lattice's own response is missing.", "Band edges and gaps weren't checked against measurements. These methods' gaps, HSE06's included, are usually under a free layer's quasiparticle gap."], "fields_V_per_nm": [-2, -1, -0.4, 0, 0.4, 1, 2], "polar form": {"potential's_step_mV": {"r²SCAN+rVV10": [-2899.5, -2092.6, -1608.3, -1285.3, -962.3, -477.7, 330.6], "PBEsol": [-2813.9, -1995.6, -1504.4, -1176.9, -849.4, -357.9, 461.7], "LDA": [-2842.5, -2025.8, -1535.4, -1208.5, -881.6, -391.0, 427.2], "HSE06": [-2934.1, null, null, -1329.4, null, null, 277.0]}, "screened_thickness_A": {"r²SCAN+rVV10": 8.08, "PBEsol": 8.19, "LDA": 8.17, "HSE06": 8.03}, "gap_eV": {"r²SCAN+rVV10": [1.494, 1.49, 1.478, 1.467, 1.455, 1.437, 1.407], "PBEsol": [1.062, 1.037, 1.021, 1.011, 1.0, 0.984, 0.957], "LDA": [1.048, 1.023, 1.008, 0.997, 0.987, 0.971, 0.943], "HSE06": [1.926, null, null, 1.862, null, null, 1.794]}}, "energies_meV_per_cell": {"the top of the reversal over the polar form": {"r²SCAN+rVV10": [51.85, 47.0, 44.07, 42.11, 40.15, 37.19, 32.24], "PBEsol": [95.55, 88.63, 84.47, 81.69, 78.9, 74.7, 67.69], "LDA": [106.76, 99.8, 95.61, 92.82, 90.01, 85.81, 78.77]}, "the mirror image of the reversal's top over the polar form": {"r²SCAN+rVV10": [67.34, 54.74, 47.17, 42.11, 37.05, 29.45, 16.76], "PBEsol": [99.72, 90.72, 85.3, 81.69, 78.06, 72.62, 63.52], "LDA": [111.05, 101.95, 96.47, 92.82, 89.16, 83.66, 74.48]}}, "r²SCAN+rVV10_structure_of_the_polar_form": {"cell_A": [[3.2702, -1.8881, 0.0], [3.2702, 1.8881, 0.0], [0.0, 0.0, 21.0]], "fractional_positions": {"Se": "0.0000 0.0000 0.3502; 0.3333 0.3333 0.5148; 0.0000 0.0000 0.6497", "Ga": "0.3333 0.3333 0.4042; 0.6667 0.6667 0.5910"}}, "run_times": ["r²SCAN+rVV10 relaxation in VASP, 3 runs (5 atoms): 229 to 680 s each on 8 vCPUs (AMD EPYC).", "r²SCAN+rVV10 relaxation in VASP, 5 runs (5 atoms): 599 to 1,096 s each on 16 vCPUs (AMD EPYC, Intel Xeon).", "r²SCAN+rVV10 elastic band in VASP, 3 runs (5 atoms): 539 to 1,895 s each on 32 vCPUs (AMD EPYC, Intel Xeon).", "r²SCAN+rVV10 single point and bands in a field in VASP, 6 runs (5 atoms): 145 to 207 s each on 16 vCPUs (AMD EPYC, Intel Xeon).", "r²SCAN+rVV10 single point and bands in VASP (5 atoms): 116 s on 16 vCPUs (AMD EPYC).", "r²SCAN+rVV10 single point and bands in a field in VASP, 6 runs (5 atoms): 117 to 234 s each on 32 vCPUs (AMD EPYC, Intel Xeon).", "r²SCAN+rVV10 single point and bands in VASP (5 atoms): 142 s on 32 vCPUs (AMD EPYC).", "PBEsol relaxation in VASP, 7 runs (5 atoms): 57 to 451 s each on 8 vCPUs (AMD EPYC, Intel Xeon).", "PBEsol elastic band in VASP (5 atoms): 860 s on 32 vCPUs (AMD EPYC).", "PBEsol single point and bands in a field in VASP, 6 runs (5 atoms): 86 to 160 s each on 8 vCPUs (AMD EPYC).", "PBEsol single point and bands in VASP (5 atoms): 83 s on 8 vCPUs (AMD EPYC).", "PBEsol single point and bands in a field in VASP, 6 runs (5 atoms): 74 to 103 s each on 16 vCPUs (AMD EPYC).", "PBEsol single point and bands in VASP (5 atoms): 91 s on 16 vCPUs (AMD EPYC).", "LDA relaxation in VASP, 7 runs (5 atoms): 49 to 418 s each on 8 vCPUs (AMD EPYC, Intel Xeon).", "LDA elastic band in VASP (5 atoms): 618 s on 32 vCPUs (AMD EPYC).", "LDA single point and bands in a field in VASP, 6 runs (5 atoms): 97 to 154 s each on 8 vCPUs (AMD EPYC).", "LDA single point and bands in VASP (5 atoms): 68 s on 8 vCPUs (Intel Xeon).", "LDA single point and bands in a field in VASP, 6 runs (5 atoms): 44 to 87 s each on 16 vCPUs (AMD EPYC, Intel Xeon).", "LDA single point and bands in VASP (5 atoms): 89 s on 16 vCPUs (AMD EPYC).", "HSE06 single point in VASP, 3 runs (5 atoms): 489 to 783 s each on 32 vCPUs (AMD EPYC, Intel Xeon)."]}